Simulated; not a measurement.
{"formula": "Ge5SbTe4", "space_group": "I4/mmm", "property": "phonon-limited electrical resistivity", "method": {"name": "An attempt at harmonic phonons and their coupling to the electrons by linear response in r²SCAN, without spin–orbit coupling", "program": "dft", "known_error": "In our tests, several metals that have been made had an imaginary phonon in PBEsol, and of the 48 that didn't, three had one in r²SCAN."}, "notes": ["The second relaxation and the linear response have no dispersion forces."], "values": {"resistivity_300K_microohm_cm": null}, "structure": {"cell": {"a": 4.144, "c": 29.729}, "sites": [["Ge", "2a", 0, 0, 0], ["Ge", "4e", 0, 0, 0.2014], ["Ge", "4e", 0, 0, 0.4028], ["Sb", "2b", 0, 0, 0.5], ["Te", "4e", 0, 0, 0.1002], ["Te", "4e", 0, 0, 0.2998]], "relaxed_in": "r²SCAN+rVV10", "starting_structure": "a guess, made by putting other elements into a known structure and scaling its cell"}, "ground_state": {"method": "r²SCAN+rVV10", "program": "dft", "energy_above_hull_meV_per_atom": 100, "magnetic_order": "none"}, "notes_on_the_results": {"notes": ["No value is given. In r²SCAN it has an imaginary harmonic phonon, of 12.3i meV at Γ. The crystal may distort, or be held by its atoms' own motion, or the functional may be wrong. In that phonon, Ge has 75% of the atoms' mean square displacement and Te 23%. That displacement is 100% along c. Of the mean square motion between Ge and its nearest neighbours (Sb and Te), 34% is along the bonds and the rest across them. For the linear response, the crystal was first relaxed again in r²SCAN, where its volume is 1.7% larger."]}, "run_times": {"this_property": ["r²SCAN single point (10 atoms, 49 k-points): 9 s on 4 vCPUs (Intel Xeon).", "r²SCAN relaxation, 2 runs (10 atoms): 11 s (243 k-points, 6 steps) and 11 s (400 k-points, 5 steps) on 16 vCPUs (Intel Xeon).", "r²SCAN DFPT electron–phonon coupling with its ground state, Boltzmann resistivity and Eliashberg equations, stopped early after an imaginary phonon (10 atoms, 243 k-points, 9-point q-mesh): 2.9 min on 60 vCPUs (Intel Xeon).", "Together these used 3.0 vCPU-hours."]}}